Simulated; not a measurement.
{"material": "Fm-3m GeTe(110) on Ia-3 Y₂O₃(110)", "family": "junctions of semiconductors and insulators", "design": {"substrate": "Y2O3", "film": "GeTe Fm-3m", "fit": 1}, "method": "One abrupt interface between two stoichiometric slabs in vacuum, at 0 K, with the film strained to the substrate. Indices are on the axes of each space group's standard setting. Each crystal was relaxed beforehand in r²SCAN+rVV10 in VASP. The learned potential PET-MAD ranked its faces and endings, and with D3 chose the arrangement, and but for magnetic metals and some other magnets set the film's thinning and inner displacements and each slab's far face, which DFT holds as they are. r²SCAN+rVV10 in our DFT code (PAW, 480 eV, dipole correction) relaxed up to 6 Å on each side of the interface, and the same atoms of each slab alone, for up to three pairs of endings. The values are those of the pair with the highest work of separation less the cost of its two cuts, which is the potential's less what the bare slabs gain in DFT. Band edges are those of the unstrained bulk crystals in HSE06, plus any spin–orbit shift from r²SCAN in VASP, lined up by the atoms' potentials in each slab's middle, and followed to the interface along any field there.", "check_against_measurements": {"summary": "The valence offsets were compared with published measurements on 103 pairs, whatever face was measured, and the conduction offsets on 40, many of them derived from measured gaps. They were 0.91 and 0.93 eV off (root mean square). Half of the valence offsets were within 0.38 eV, but 19 missed by over 1 eV, and the worst by 3.9 eV. Sorted afterwards, those with a face that is said to be made neutral by a partly filled plane, or with a warning of a field, did no better than predicting no change, and those with a gap of over 6 eV were about 1.2 eV off. The work and the dipole are unchecked. About a fifth of the library was added after this comparison: most of its magnets, ordered alloys and semimetals, every crystal of over 24 atoms, and those with Pr, Nd or a noble gas.", "properties": {"valence offset": {"bar": "missed, with a mean error in a change of 0.92 eV, against a bar of 0.35 and 1.76 for predicting no change", "least_change_taken_as_resolved": "0.95 eV"}, "conduction offset": {"bar": "missed, with a mean error in a change of 0.70 eV, against a bar of 0.35 and 1.42 for predicting no change", "least_change_taken_as_resolved": "0.95 eV"}}}, "known_limit": "Our DFT code often warns that a k-mesh, which is shifted off Γ, lacks the crystal's symmetry. For 107 bulk crystals with that warning, the HSE06 gaps were within 0.1 eV of VASP's. Its effect on the slabs is untested.", "warnings": ["Spin–orbit coupling may close or invert GeTe's gap, which these edges don't allow for, so they may be out by a few tenths of an eV.", "Only those faces of Y₂O₃ that have small cells were tried, so it may have one of lower energy.", "Nothing tests how far the two crystals would react in time, or whether this interface could be grown. Other faces, endings or oxygen contents can give very different values."], "caution": "Some of these results are doubtful; see the notes after them.", "substrate": {"formula": "Y2O3", "space_group": "Ia-3", "lattice_lengths_A": [10.585, 10.585, 10.585], "face": "(110)", "cells_in_the_ending": 1, "outer_planes_before_relaxing": "Y₃O₃, YO₃ at 0.4 Å, YO₃ at 1.9 Å, Y₃O₂ at 2.2 Å", "on_the_relaxed_bare_face": "each element's outermost atom lies at a depth of 0.0 Å for O and 0.1 Å for Y", "hse06_gap_eV": 5.68, "r2scan_rvv10_gap_without_spin_orbit_coupling_eV": 4.61, "spin_orbit_coupling_included": true, "bare_ionisation_energy_eV": 5.92, "bare_electron_affinity_eV": 0.25}, "film": {"formula": "GeTe", "space_group": "Fm-3m", "lattice_lengths_A": [5.945, 5.945, 5.945], "face": "(110)", "cells_in_the_ending": 1, "outer_planes_before_relaxing": "GeTe, GeTe at 2.1 Å", "on_the_relaxed_bare_face": "each element's outermost atom lies at a depth of 0.0 Å for Te and 0.2 Å for Ge", "note": "The lattice lengths are the unstrained crystal's, and the bare levels the strained film's.", "hse06_gap_eV": 0.28, "r2scan_rvv10_gap_without_spin_orbit_coupling_eV": 0.12, "spin_orbit_coupling_included": true, "bare_ionisation_energy_eV": 4.61, "bare_electron_affinity_eV": 4.32}, "fit": "6 cells of GeTe(110) on 2 of Y₂O₃(110), with [1-1-1] along [001], in 158.5 Å² and 332 atoms; the film is strained by +2.8% and +2.8% in the plane and −1.5% along its normal", "values": {"valence_offset_eV": 2.94, "conduction_offset_eV": -2.46, "work_of_separation_J_per_m2": 0.78, "shortest_distance_across_A": 1.85, "interface_dipole_eV": 1.62, "alignment": "straddling (type I), with the lower conduction edge in GeTe and the higher valence edge in GeTe"}, "standard_errors": {"work_of_separation_J_per_m2": 0.01, "valence_offset_eV": 0.24, "conduction_offset_eV": 0.24, "interface_dipole_eV": 0.15}, "definitions": {"valence_offset_eV": "The film's valence edge less the substrate's.", "conduction_offset_eV": "The film's conduction edge less the substrate's.", "work_of_separation_J_per_m2": "The energy to part the interface into two relaxed slabs, with the film still strained.", "shortest_distance_across_A": "The shortest distance between an atom of the substrate and one of the film.", "interface_dipole_eV": "How far joining raises the film's levels against the substrate's, from where a common vacuum level puts them.", "standard_errors": "Rough allowances for tied endings, a field in a slab, charge in r²SCAN's bands or a semimetal's gap on the k-mesh. They aren't statistical, and leave out the method's own error."}, "search": ["the learned potential PET-MAD, with D3's dispersion, relaxed 32 placings of 2 pairs of endings, and has a work of separation of 0.81 J/m² for this one", "Y₂O₃ ends, before relaxing and in one cell of its face, in Y₃O₃, YO₃ at 0.4 Å, YO₃ at 1.9 Å, Y₃O₂ at 2.2 Å", "GeTe ends, before relaxing and in one cell of its face, in GeTe, GeTe at 2.1 Å"], "other_endings": ["in the same DFT with Y₂O₃ ending in YO₃, Y₃O₂ at 0.4 Å, O at 0.6 Å, Y₃O₃ at 2.1 Å, which ranks 0.02 J/m² behind: valence offset +3.41 eV, conduction offset −1.98 eV, dipole +1.92 eV and work of separation 0.76 J/m², with a bare ionisation energy of 6.10 eV for Y₂O₃ and Ge–O nearest across (its joined cell's furthest atom, of Ge, moved 2.21 Å; less sure, for a rearranged joined cell and the start of a reaction or of mixing)", "another pair of endings ties with the first, in this ranking or in the potential's alone, so its values could have come first"], "bonding": "shortest distance across 1.85 Å (Ge–O, the film's atom first); contacts within 1.17 times their covalent radii and 0.7 Å of both atoms' shortest: Ge–O 1.9 per nm² at 1.85–1.91 Å, Te–Y 5.0 per nm² at 3.13–3.81 Å, Ge–Y 1.9 per nm² at 3.27–3.50 Å", "structure": {"cell_A": [[6.111, 8.643, 0.0], [-12.223, 8.643, 0.0], [0.0, 0.0, 53.76]], "symbols": "O Y O O Y Y O O Y O Y O O O Y Y O O O Y O Y O O Y Y O O Y O Y O O O Y Y O O O Y O Y O O Y Y O O Y O Y O O O Y Y O O O Y O Y O O Y Y O O Y O Y O O O Y Y O O O Y O Y O O Y Y O O Y O Y O O O Y Y O O O Y O Y O O Y Y O O Y O Y O O O Y Y O O O Y O Y O O Y Y O O Y O Y O O O Y Y O O O Y O Y O O Y Y O O Y O Y O O O Y Y O O O Y O Y O O Y Y O O Y O Y O O O Y Y O O O Y O Y O O Y Y O O Y O Y O O O Y Y O O O Y Ge Te Ge Te Ge Te Ge Te Ge Te Ge Te Ge Te Ge Te Ge Te Ge Te Ge Te Ge Te Ge Te Ge Te Ge Te Ge Te Ge Te Ge Te Ge Te Ge Te Ge Te Ge Te Ge Te Ge Te Ge Te Ge Te Ge Te Ge Te Ge Te Ge Te Ge Te Ge Te Ge Te Ge Te Ge Te Ge Te Ge Te Ge Te Ge Te Ge Te Ge Te Ge Te Ge Te Ge Te Ge Te Ge Te Ge Te Ge Te Ge Te Ge Te Ge Te Ge Te Ge Te Ge Te Ge Te Ge Te Ge Te Ge Te Ge Te Ge Te Ge Te Ge Te Ge Te Ge Te Ge Te Ge Te", "substrate_atoms": 200, "positions_from_the_learned_potential_A": [[0.86, 4.26, 6.56], [-7.91, 8.86, 6.75], [-8.39, 10.98, 6.62], [-5.57, 14.57, 6.78], [1.54, 2.23, 6.93], [4.61, 6.53, 6.96], [2.45, 6.98, 6.82], [-3.71, 10.61, 7.13], [-1.24, 4.17, 7.1], [-9.96, 8.66, 7.17], [1.72, 5.35, 8.27], [5.25, 7.83, 8.5], [-6.97, 9.46, 8.57], [-8.18, 13.87, 8.55], [-7.81, 11.64, 8.66], [-1.72, 7.27, 8.58], [-5.62, 12.03, 8.8], [2.09, 3.11, 8.85], [-0.47, 5.4, 8.8], [-4.75, 9.9, 8.91], [-0.73, 8.54, 10.22], [4.38, 6.63, 10.34], [2.06, 6.44, 10.29], [-0.46, 2.31, 10.48], [-1.51, 4.33, 10.55], [-7.64, 8.64, 10.57], [-5.64, 14.98, 10.62], [-8.17, 10.86, 10.79], [-10.49, 10.67, 10.79], [-5.37, 8.72, 10.88], [-1.33, 7.42, 12.18], [-5.64, 11.88, 12.26], [-8.17, 14.23, 12.26], [-0.47, 5.26, 12.34], [1.73, 5.68, 12.42], [-4.38, 10.0, 12.42], [2.06, 3.47, 12.5], [0.86, 7.84, 12.57], [-11.36, 9.45, 12.58], [-7.84, 12.02, 12.66], [3.92, 8.64, 13.97], [-4.78, 13.1, 14.05], [-2.33, 6.71, 14.05], [-8.44, 10.48, 14.21], [-7.64, 15.12, 14.29], [1.53, 2.16, 14.29], [-0.73, 2.48, 14.37], [2.33, 6.25, 14.53], [1.73, 8.5, 14.53], [-6.97, 12.97, 14.61], [-4.38, 9.58, 15.92], [2.19, 3.52, 16.0], [-0.86, 5.12, 16.01], [-11.23, 9.5, 16.08], [-1.73, 7.28, 16.16], [-7.84, 11.6, 16.16], [0.47, 7.7, 16.24], [5.12, 7.38, 16.32], [-6.58, 9.72, 16.33], [1.33, 5.54, 16.4], [-6.84, 12.87, 17.71], [1.33, 2.3, 17.79], [-4.05, 10.76, 17.79], [2.58, 6.62, 17.95], [-7.64, 8.64, 18.03], [-1.53, 4.32, 18.03], [-8.69, 10.66, 18.11], [-2.06, 6.52, 18.27], [-7.44, 14.98, 18.28], [0.73, 4.41, 18.35], [-7.43, 11.76, 19.67], [0.47, 7.56, 19.73], [-11.24, 9.89, 19.75], [-6.57, 9.58, 19.8], [-4.39, 10.02, 19.92], [1.74, 5.68, 19.91], [5.1, 7.8, 19.97], [-5.22, 12.18, 20.09], [-8.32, 13.79, 20.05], [-1.72, 7.71, 20.1], [0.86, 4.33, 21.51], [-7.82, 8.77, 21.53], [-8.45, 10.99, 21.48], [-5.42, 14.82, 21.72], [-10.67, 10.78, 21.81], [4.54, 6.51, 21.86], [2.26, 6.78, 21.9], [-3.75, 10.58, 22.04], [-1.3, 4.18, 21.97], [-10.03, 8.63, 22.15], [1.8, 5.09, 23.41], [5.33, 7.89, 23.49], [-6.88, 9.46, 23.36], [-8.26, 13.65, 23.25], [-7.82, 11.57, 23.58], [-1.8, 7.34, 23.51], [-5.62, 11.92, 23.63], [-10.11, 11.63, 23.73], [-0.53, 5.43, 23.9], [-4.86, 9.84, 23.79], [-2.2, 12.9, 6.56], [1.26, 8.86, 6.75], [0.77, 10.98, 6.62], [-2.52, 5.92, 6.78], [-1.51, 10.87, 6.93], [-4.56, 6.53, 6.96], [-6.72, 6.98, 6.82], [-0.66, 1.96, 7.13], [-4.3, 12.81, 7.1], [-0.79, 8.66, 7.17], [-7.44, 5.35, 8.27], [-3.91, 7.83, 8.5], [2.2, 9.46, 8.57], [-5.13, 5.23, 8.55], [1.35, 11.64, 8.66], [-4.77, 15.91, 8.58], [-2.56, 3.38, 8.8], [-0.97, 11.75, 8.85], [-3.52, 14.04, 8.8], [-1.69, 1.26, 8.91], [-9.9, 8.54, 10.22], [-4.79, 6.63, 10.34], [-7.11, 6.44, 10.29], [-3.52, 10.95, 10.48], [-4.57, 12.97, 10.55], [1.52, 8.64, 10.57], [-2.58, 6.34, 10.62], [1.0, 10.86, 10.79], [-1.32, 10.67, 10.79], [3.8, 8.72, 10.88], [-4.38, 16.06, 12.18], [-2.58, 3.24, 12.26], [-5.12, 5.59, 12.26], [-3.53, 13.9, 12.34], [-7.44, 5.68, 12.42], [-1.33, 1.36, 12.42], [-0.99, 12.11, 12.5], [-8.31, 7.84, 12.57], [-2.19, 9.45, 12.58], [1.33, 12.02, 12.66], [-5.25, 8.64, 13.97], [-1.73, 4.46, 14.05], [-5.38, 15.36, 14.05], [0.73, 10.48, 14.21], [-4.58, 6.48, 14.29], [-1.53, 10.8, 14.29], [-3.78, 11.13, 14.37], [-6.84, 6.25, 14.53], [-7.44, 8.5, 14.53], [-3.92, 4.33, 14.61], [-1.33, 0.94, 15.92], [-0.86, 12.16, 16.0], [-3.92, 13.77, 16.01], [-2.06, 9.5, 16.08], [-4.78, 15.92, 16.16], [1.33, 11.6, 16.16], [-8.69, 7.7, 16.24], [-4.05, 7.38, 16.32], [2.58, 9.72, 16.33], [-7.84, 5.54, 16.4], [-3.78, 4.23, 17.71], [-1.73, 10.94, 17.79], [-0.99, 2.12, 17.79], [-6.58, 6.62, 17.95], [1.53, 8.64, 18.03], [-4.58, 12.96, 18.03], [0.47, 10.66, 18.11], [-5.12, 15.17, 18.27], [-4.38, 6.34, 18.28], [-2.33, 13.05, 18.35], [1.7, 11.75, 19.66], [-8.7, 7.54, 19.74], [-2.04, 9.92, 19.78], [2.57, 9.6, 19.8], [-1.33, 1.34, 19.89], [-7.43, 5.67, 19.9], [-4.02, 7.8, 19.95], [-2.2, 3.53, 20.07], [-5.25, 5.14, 20.02], [-4.8, 16.33, 20.13], [-2.05, 12.91, 21.53], [1.38, 8.77, 21.53], [0.68, 11.03, 21.56], [-2.27, 6.17, 21.68], [-1.53, 10.78, 21.78], [-4.58, 6.48, 21.79], [-6.81, 6.8, 21.83], [-0.74, 1.95, 22.03], [-4.38, 12.85, 22.13], [-0.82, 8.64, 22.17], [-7.35, 5.32, 23.35], [-3.84, 7.92, 23.31], [2.47, 9.62, 23.2], [-5.15, 4.94, 23.21], [1.38, 11.56, 23.61], [-4.79, 15.9, 23.54], [-2.47, 3.48, 23.8], [-1.01, 11.59, 24.08], [-3.35, 14.3, 23.57], [4.45, 9.81, 23.83], [2.9, 6.87, 46.98], [1.78, 10.06, 47.2], [-2.22, 1.93, 45.36], [4.84, 7.87, 45.19], [2.92, 6.83, 42.83], [1.78, 10.03, 42.9], [-2.26, 2.03, 40.89], [4.87, 7.79, 40.89], [2.83, 7.07, 38.82], [1.81, 9.95, 38.82], [-2.26, 2.03, 36.75], [4.87, 7.79, 36.75], [2.83, 7.07, 34.68], [1.81, 9.95, 34.68], [-2.26, 2.03, 32.61], [4.87, 7.79, 32.61], [2.73, 6.84, 30.52], [1.8, 10.06, 30.6], [-2.06, 2.07, 28.25], [4.86, 7.92, 28.3], [2.93, 6.96, 26.5], [1.87, 10.13, 26.48], [-3.21, 11.19, 46.98], [-4.33, 14.38, 47.2], [-8.33, 6.25, 45.36], [-1.27, 12.19, 45.19], [-3.2, 11.15, 42.83], [-4.33, 14.36, 42.9], [-8.38, 6.35, 40.89], [-1.25, 12.11, 40.89], [-3.28, 11.39, 38.82], [-4.3, 14.27, 38.82], [-8.38, 6.35, 36.75], [-1.25, 12.11, 36.75], [-3.28, 11.39, 34.68], [-4.3, 14.27, 34.68], [-8.38, 6.35, 32.61], [-1.25, 12.11, 32.61], [-3.19, 11.2, 30.69], [-4.32, 14.34, 30.61], [-8.33, 6.2, 28.12], [-1.22, 12.2, 28.02], [-2.27, 11.33, 25.41], [-4.43, 14.23, 26.48], [-11.36, 8.31, 46.98], [-0.26, 2.86, 47.2], [1.86, 3.37, 45.36], [-9.42, 9.31, 45.19], [-11.34, 8.27, 42.83], [-0.25, 2.83, 42.9], [1.81, 3.47, 40.89], [-9.39, 9.23, 40.89], [-11.43, 8.51, 38.82], [-0.23, 2.75, 38.82], [1.81, 3.47, 36.75], [-9.39, 9.23, 36.75], [-11.43, 8.51, 34.68], [-0.23, 2.75, 34.68], [1.81, 3.47, 32.61], [-9.39, 9.23, 32.61], [-11.34, 8.27, 30.76], [-0.26, 2.83, 30.63], [1.93, 3.41, 28.32], [-9.45, 9.29, 28.37], [-11.33, 8.23, 26.6], [-0.18, 2.72, 26.29], [-5.24, 3.99, 46.98], [-6.37, 7.18, 47.2], [-4.25, 7.69, 45.36], [-3.31, 4.99, 45.19], [-5.23, 3.95, 42.83], [-6.37, 7.15, 42.9], [-4.3, 7.79, 40.89], [-3.28, 4.91, 40.89], [-5.32, 4.19, 38.82], [-6.34, 7.07, 38.82], [-4.3, 7.79, 36.75], [-3.28, 4.91, 36.75], [-5.32, 4.19, 34.68], [-6.34, 7.07, 34.68], [-4.3, 7.79, 32.61], [-3.28, 4.91, 32.61], [-5.11, 4.06, 30.5], [-6.3, 7.19, 30.51], [-4.23, 7.73, 28.32], [-3.32, 5.01, 28.48], [-5.07, 4.16, 26.62], [-6.46, 7.17, 26.2], [-7.28, 9.75, 46.98], [-8.41, 12.94, 47.2], [-6.29, 13.45, 45.36], [-5.34, 10.75, 45.19], [-7.27, 9.71, 42.83], [-8.4, 12.92, 42.9], [-6.34, 13.55, 40.89], [-5.32, 10.67, 40.89], [-7.36, 9.95, 38.82], [-8.38, 12.83, 38.82], [-6.34, 13.55, 36.75], [-5.32, 10.67, 36.75], [-7.36, 9.95, 34.68], [-8.38, 12.83, 34.68], [-6.34, 13.55, 32.61], [-5.32, 10.67, 32.61], [-7.11, 9.81, 30.49], [-8.49, 12.89, 30.6], [-6.27, 13.41, 28.38], [-5.48, 10.68, 28.25], [-7.41, 9.72, 26.51], [-8.39, 13.01, 26.53], [-1.17, 5.43, 46.98], [-2.3, 8.62, 47.2], [-0.18, 9.13, 45.36], [0.77, 6.43, 45.19], [-1.16, 5.39, 42.83], [-2.29, 8.59, 42.9], [-0.23, 9.23, 40.89], [0.79, 6.35, 40.89], [-1.25, 5.63, 38.82], [-2.26, 8.51, 38.82], [-0.23, 9.23, 36.75], [0.79, 6.35, 36.75], [-1.25, 5.63, 34.68], [-2.26, 8.51, 34.68], [-0.23, 9.23, 32.61], [0.79, 6.35, 32.61], [-1.15, 5.4, 30.7], [-2.33, 8.6, 30.51], [-0.08, 9.13, 28.32], [0.9, 6.49, 28.29], [-1.79, 4.65, 25.12], [-2.07, 8.67, 26.32]], "relaxed_positions_A": [[0.86, 4.26, 6.56], [-7.91, 8.86, 6.75], [-8.39, 10.98, 6.62], [-5.57, 14.57, 6.78], [1.54, 2.23, 6.93], [4.61, 6.53, 6.96], [2.45, 6.98, 6.82], [-3.71, 10.61, 7.13], [-1.24, 4.17, 7.1], [-9.96, 8.66, 7.17], [1.72, 5.35, 8.27], [5.25, 7.83, 8.5], [-6.97, 9.46, 8.57], [-8.18, 13.87, 8.55], [-7.81, 11.64, 8.66], [-1.72, 7.27, 8.58], [-5.62, 12.03, 8.8], [2.09, 3.11, 8.85], [-0.47, 5.4, 8.8], [-4.75, 9.9, 8.91], [-0.73, 8.54, 10.22], [4.38, 6.63, 10.34], [2.06, 6.44, 10.29], [-0.46, 2.31, 10.48], [-1.51, 4.33, 10.55], [-7.64, 8.64, 10.57], [-5.64, 14.98, 10.62], [-8.17, 10.86, 10.79], [-10.49, 10.67, 10.79], [-5.37, 8.72, 10.88], [-1.33, 7.42, 12.18], [-5.64, 11.88, 12.26], [-8.17, 14.23, 12.26], [-0.47, 5.26, 12.34], [1.73, 5.68, 12.42], [-4.38, 10.0, 12.42], [2.06, 3.47, 12.5], [0.86, 7.84, 12.57], [-11.36, 9.45, 12.58], [-7.84, 12.02, 12.66], [3.92, 8.64, 13.97], [-4.78, 13.1, 14.05], [-2.33, 6.71, 14.05], [-8.44, 10.48, 14.21], [-7.64, 15.12, 14.29], [1.53, 2.16, 14.29], [-0.73, 2.48, 14.37], [2.33, 6.25, 14.53], [1.73, 8.5, 14.53], [-6.97, 12.97, 14.61], [-4.38, 9.58, 15.92], [2.19, 3.52, 16.0], [-0.86, 5.12, 16.01], [-11.23, 9.5, 16.08], [-1.73, 7.28, 16.16], [-7.84, 11.6, 16.16], [0.47, 7.7, 16.24], [5.12, 7.38, 16.32], [-6.58, 9.72, 16.33], [1.33, 5.54, 16.4], [-6.84, 12.87, 17.71], [1.33, 2.3, 17.79], [-4.05, 10.76, 17.79], [2.58, 6.62, 17.95], [-7.64, 8.64, 18.03], [-1.53, 4.32, 18.03], [-8.69, 10.66, 18.11], [-2.06, 6.52, 18.27], [-7.44, 14.98, 18.28], [0.73, 4.41, 18.35], [-7.43, 11.76, 19.67], [0.47, 7.56, 19.73], [-11.24, 9.89, 19.75], [-6.57, 9.58, 19.8], [-4.39, 10.02, 19.91], [1.74, 5.68, 19.91], [5.11, 7.8, 19.97], [-5.21, 12.18, 20.08], [-8.32, 13.79, 20.05], [-1.72, 7.7, 20.11], [0.86, 4.32, 21.5], [-7.83, 8.77, 21.52], [-8.45, 10.99, 21.48], [-5.41, 14.82, 21.72], [-10.67, 10.78, 21.8], [4.54, 6.51, 21.85], [2.26, 6.78, 21.89], [-3.75, 10.58, 22.04], [-1.3, 4.17, 21.97], [-10.03, 8.63, 22.14], [1.8, 5.11, 23.4], [5.33, 7.89, 23.47], [-6.88, 9.46, 23.36], [-8.26, 13.65, 23.24], [-7.83, 11.57, 23.58], [-1.81, 7.34, 23.52], [-5.62, 11.92, 23.62], [-10.11, 11.64, 23.72], [-0.53, 5.42, 23.9], [-4.87, 9.84, 23.79], [-2.2, 12.9, 6.56], [1.26, 8.86, 6.75], [0.77, 10.98, 6.62], [-2.52, 5.92, 6.78], [-1.51, 10.87, 6.93], [-4.56, 6.53, 6.96], [-6.72, 6.98, 6.82], [-0.66, 1.96, 7.13], [-4.3, 12.81, 7.1], [-0.79, 8.66, 7.17], [-7.44, 5.35, 8.27], [-3.91, 7.83, 8.5], [2.2, 9.46, 8.57], [-5.13, 5.23, 8.55], [1.35, 11.64, 8.66], [-4.77, 15.91, 8.58], [-2.56, 3.38, 8.8], [-0.97, 11.75, 8.85], [-3.52, 14.04, 8.8], [-1.69, 1.26, 8.91], [-9.9, 8.54, 10.22], [-4.79, 6.63, 10.34], [-7.11, 6.44, 10.29], [-3.52, 10.95, 10.48], [-4.57, 12.97, 10.55], [1.52, 8.64, 10.57], [-2.58, 6.34, 10.62], [1.0, 10.86, 10.79], [-1.32, 10.67, 10.79], [3.8, 8.72, 10.88], [-4.38, 16.06, 12.18], [-2.58, 3.24, 12.26], [-5.12, 5.59, 12.26], [-3.53, 13.9, 12.34], [-7.44, 5.68, 12.42], [-1.33, 1.36, 12.42], [-0.99, 12.11, 12.5], [-8.31, 7.84, 12.57], [-2.19, 9.45, 12.58], [1.33, 12.02, 12.66], [-5.25, 8.64, 13.97], [-1.73, 4.46, 14.05], [-5.38, 15.36, 14.05], [0.73, 10.48, 14.21], [-4.58, 6.48, 14.29], [-1.53, 10.8, 14.29], [-3.78, 11.13, 14.37], [-6.84, 6.25, 14.53], [-7.44, 8.5, 14.53], [-3.92, 4.33, 14.61], [-1.33, 0.94, 15.92], [-0.86, 12.16, 16.0], [-3.92, 13.77, 16.01], [-2.06, 9.5, 16.08], [-4.78, 15.92, 16.16], [1.33, 11.6, 16.16], [-8.69, 7.7, 16.24], [-4.05, 7.38, 16.32], [2.58, 9.72, 16.33], [-7.84, 5.54, 16.4], [-3.78, 4.23, 17.71], [-1.73, 10.94, 17.79], [-0.99, 2.12, 17.79], [-6.58, 6.62, 17.95], [1.53, 8.64, 18.03], [-4.58, 12.96, 18.03], [0.47, 10.66, 18.11], [-5.12, 15.17, 18.27], [-4.38, 6.34, 18.28], [-2.33, 13.05, 18.35], [1.71, 11.75, 19.66], [-8.7, 7.54, 19.74], [-2.04, 9.92, 19.78], [2.58, 9.59, 19.8], [-1.33, 1.35, 19.9], [-7.43, 5.67, 19.89], [-4.02, 7.8, 19.95], [-2.2, 3.53, 20.07], [-5.25, 5.13, 20.02], [-4.8, 16.34, 20.13], [-2.05, 12.9, 21.53], [1.38, 8.77, 21.52], [0.68, 11.02, 21.55], [-2.27, 6.17, 21.69], [-1.53, 10.77, 21.77], [-4.58, 6.49, 21.78], [-6.81, 6.81, 21.82], [-0.74, 1.95, 22.03], [-4.37, 12.84, 22.12], [-0.82, 8.64, 22.17], [-7.35, 5.32, 23.33], [-3.83, 7.94, 23.3], [2.48, 9.61, 23.18], [-5.15, 4.94, 23.2], [1.38, 11.55, 23.6], [-4.78, 15.89, 23.53], [-2.46, 3.46, 23.81], [-1.0, 11.58, 24.09], [-3.35, 14.3, 23.56], [4.45, 9.8, 23.83], [2.89, 6.92, 46.93], [1.76, 10.12, 47.15], [-2.23, 1.98, 45.31], [4.83, 7.92, 45.13], [2.9, 6.89, 42.78], [1.77, 10.09, 42.85], [-2.28, 2.09, 40.84], [4.85, 7.85, 40.84], [2.81, 7.13, 38.77], [1.8, 10.01, 38.77], [-2.28, 2.09, 36.7], [4.85, 7.85, 36.7], [2.81, 7.13, 34.63], [1.8, 10.01, 34.63], [-2.28, 2.09, 32.56], [4.85, 7.85, 32.56], [2.74, 6.87, 30.5], [1.79, 10.08, 30.57], [-2.06, 2.08, 28.24], [4.88, 7.93, 28.35], [2.96, 6.94, 26.53], [1.87, 10.13, 26.48], [-3.22, 11.25, 46.93], [-4.35, 14.44, 47.15], [-8.34, 6.3, 45.31], [-1.28, 12.25, 45.13], [-3.21, 11.21, 42.78], [-4.34, 14.41, 42.85], [-8.39, 6.41, 40.84], [-1.26, 12.17, 40.84], [-3.3, 11.45, 38.77], [-4.32, 14.33, 38.77], [-8.39, 6.41, 36.7], [-1.26, 12.17, 36.7], [-3.3, 11.45, 34.63], [-4.32, 14.33, 34.63], [-8.39, 6.41, 32.56], [-1.26, 12.17, 32.56], [-3.19, 11.21, 30.65], [-4.33, 14.38, 30.58], [-8.31, 6.22, 28.14], [-1.21, 12.21, 28.06], [-2.25, 11.34, 25.42], [-4.43, 14.25, 26.51], [-11.37, 8.36, 46.93], [-0.27, 2.92, 47.15], [1.84, 3.42, 45.31], [-9.43, 9.36, 45.13], [-11.36, 8.33, 42.78], [-0.27, 2.89, 42.85], [1.8, 3.53, 40.84], [-9.41, 9.29, 40.84], [-11.45, 8.57, 38.77], [-0.24, 2.81, 38.77], [1.8, 3.53, 36.7], [-9.41, 9.29, 36.7], [-11.45, 8.57, 34.63], [-0.24, 2.81, 34.63], [1.8, 3.53, 32.56], [-9.41, 9.29, 32.56], [-11.35, 8.3, 30.71], [-0.26, 2.86, 30.57], [1.92, 3.43, 28.33], [-9.44, 9.3, 28.41], [-11.31, 8.22, 26.63], [-0.18, 2.73, 26.31], [-5.26, 4.04, 46.93], [-6.38, 7.24, 47.15], [-4.27, 7.74, 45.31], [-3.32, 5.04, 45.13], [-5.25, 4.01, 42.78], [-6.38, 7.21, 42.85], [-4.32, 7.85, 40.84], [-3.3, 4.97, 40.84], [-5.33, 4.25, 38.77], [-6.35, 7.13, 38.77], [-4.32, 7.85, 36.7], [-3.3, 4.97, 36.7], [-5.33, 4.25, 34.63], [-6.35, 7.13, 34.63], [-4.32, 7.85, 32.56], [-3.3, 4.97, 32.56], [-5.11, 4.08, 30.46], [-6.32, 7.21, 30.48], [-4.25, 7.72, 28.31], [-3.29, 5.02, 28.48], [-5.05, 4.17, 26.64], [-6.45, 7.17, 26.21], [-7.3, 9.8, 46.93], [-8.42, 13.0, 47.15], [-6.3, 13.51, 45.31], [-5.36, 10.81, 45.13], [-7.29, 9.77, 42.78], [-8.42, 12.97, 42.85], [-6.35, 13.61, 40.84], [-5.33, 10.73, 40.84], [-7.37, 10.01, 38.77], [-8.39, 12.89, 38.77], [-6.35, 13.61, 36.7], [-5.33, 10.73, 36.7], [-7.37, 10.01, 34.63], [-8.39, 12.89, 34.63], [-6.35, 13.61, 32.56], [-5.33, 10.73, 32.56], [-7.14, 9.82, 30.47], [-8.49, 12.93, 30.55], [-6.29, 13.39, 28.38], [-5.48, 10.66, 28.24], [-7.43, 9.71, 26.52], [-8.39, 12.99, 26.53], [-1.18, 5.48, 46.93], [-2.31, 8.68, 47.15], [-0.19, 9.19, 45.31], [0.75, 6.48, 45.13], [-1.17, 5.45, 42.78], [-2.31, 8.65, 42.85], [-0.24, 9.29, 40.84], [0.78, 6.41, 40.84], [-1.26, 5.69, 38.77], [-2.28, 8.57, 38.77], [-0.24, 9.29, 36.7], [0.78, 6.41, 36.7], [-1.26, 5.69, 34.63], [-2.28, 8.57, 34.63], [-0.24, 9.29, 32.56], [0.78, 6.41, 32.56], [-1.15, 5.43, 30.68], [-2.33, 8.62, 30.48], [-0.05, 9.13, 28.31], [0.91, 6.47, 28.29], [-1.79, 4.64, 25.11], [-2.06, 8.69, 26.34]], "largest_force_eV_per_A": 0.057}, "notes_on_the_results": {"warnings": ["The joined cell has rearranged, moving an atom of Ge in GeTe by 1.7 Å, and another search could end elsewhere.", "The crystals have begun to react or mix, and the values include that. These atoms have lost at least half of their shortest bonds to their own crystal, and are bonded to the other: 1 Ge of GeTe (from Te to O)."]}, "run_times": ["structure search with the learned potential PET-MAD and D3 (332 atoms): 827 s on 16 vCPUs (Intel Xeon).", "r²SCAN+rVV10 potentials and edges of a bulk crystal in our DFT code, 2 runs (2 to 40 atoms): 3 to 9 s each on 16 vCPUs (AMD EPYC).", "HSE06 band edges of a bulk crystal in our DFT code (40 atoms): 12 s on 60 vCPUs (AMD EPYC).", "HSE06 band edges of a bulk crystal in our DFT code (2 atoms): 5 s on 16 vCPUs (AMD EPYC).", "r²SCAN+rVV10 relaxation of a slab in our DFT code, 2 runs (332 atoms): 1,973 to 4,399 s each on 60 vCPUs (Intel Xeon).", "r²SCAN+rVV10 single point of a slab in our DFT code, 2 runs (332 atoms): 608 to 1,102 s each on 60 vCPUs (Intel Xeon).", "r²SCAN+rVV10 relaxation of a slab in our DFT code, 3 runs (132 to 200 atoms): 286 to 377 s each on 16 vCPUs (Intel Xeon).", "r²SCAN+rVV10 single point of a slab in our DFT code, 3 runs (132 to 200 atoms): 164 to 438 s each on 16 vCPUs (Intel Xeon)."]}